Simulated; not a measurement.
{"title": "Ordered monolayers of R–PO(OH)₂ (R = octyl) on bare CoSi₂(111), ending in a Si–Co–Si trilayer", "method": "Plane-wave PAW DFT in VASP 6.6.1, at 0 K with no vibrations. rev-vdW-DF2 relaxed the structures, and r²SCAN+rVV10, optB88-vdW and BEEF-vdW are single points on those. The three vdW-DFs use VASP's recommended PAW datasets at 500 eV, and r²SCAN+rVV10 harder ones at 600 eV. The single points have real-space projectors, a dipole correction and on a metal a finer mesh of k-points than the relaxations. Smearing is Gaussian, of 0.15 eV on a metal and otherwise 0.03, and energies are extrapolated to none. At each density, rigid molecules with extended chains were packed from random starts, the learned potential PET-MAD-S with D3 relaxed and varied the best of those, and DFT relaxed the lowest few. The free molecule is the lowest of up to four conformers, with its chain extended. A second search on the potential began from the lowest arrangements of the heads and their protons that it had found with ethyl tails.", "known_errors": "This kind of calculation missed our marks against measured monolayers, each of which was compared at its measured density, or else at the one with the lowest energy per molecule. For 33 layers the change of work function was off by 0.5 to 0.6 eV (69 to 87%, by the functional), mostly too negative, which is about as poor as guessing one value. Only 8 of those were measured from a clean face, and there rev-vdW-DF2 was off by 0.4 eV (56%). The tilts of 22 were off by 23° (109%), mostly too large. The thicknesses of 13 were off by 18%, and the densities of 18 by 19%, both mostly too small. The energies are unchecked. A second, harder search of 55 random layers found a packing over 0.1 eV lower for 3 of them, by up to 0.3 eV (16%). It moved their changes of work function, which depend strongly on the packing, by about 0.14 eV (12%) on average, and by up to 1.6 eV. Finer k-points moved 16 layers' energies by at most 0.02 eV (0.3% on average). The layer is a perfect crystal with at most three molecules in its cell, on a flat face. So small a cell can space the heads unevenly, which overstates a layer's crowding. A real layer has disordered chains, domains and pinholes, and may rebuild the face, as thiolates do on Cu, Ag and Au by binding adatoms. The search started from the stated form of the head, with acidic protons free to move, so another form may be lower. No barrier to forming the layer, or to its falling apart, was calculated. The energies leave out the entropy that a gas loses on binding, and any solvent, so they don't by themselves say which density forms. ", "face": {"name": "bare CoSi₂(111), ending in a Si–Co–Si trilayer", "made": "The slab was cut from the bulk crystal, with 3 Si–Co–Si trilayers. The lowest is held at the bulk's places. It keeps the lattice constants of r²SCAN+rVV10, and was relaxed again in each layer's own cell."}, "molecule": {"formula": "C₈H₁₉O₃P", "smiles": "OP(=O)(O)CCCCCCCC", "R": "octyl"}, "equation": "R–PO(OH)₂ → RPO₃H* + ½ H₂", "notation": "* marks what is on the face, and a negative energy is downhill from the clean face and the gas. A tilt is from the face's normal, and the thickness runs from the clean face's highest atom to each molecule's highest, both other than H, and is averaged over the cell's molecules. The change of work function is that of the vacuum level over the face, against that under the slab.", "layers": [{"molecules_per_nm²": 4.1, "area_per_molecule_Å²": 24.4, "molecules_in_the_cell": 2, "k_points": "6×6", "energy_of_the_equation_per_molecule_eV": {"rev-vdW-DF2": -2.57, "r²SCAN+rVV10": -2.88, "optB88-vdW": -2.79, "BEEF-vdW": -2.11}, "energy_per_area_in_rev-vdW-DF2_eV_per_nm²": -10.5, "change_of_work_function_eV": {"rev-vdW-DF2": -2.8, "r²SCAN+rVV10": -2.99, "optB88-vdW": -2.79, "BEEF-vdW": -2.78}, "work_function_of_the_clean_slab_eV": {"rev-vdW-DF2": 5.32, "r²SCAN+rVV10": 5.34, "optB88-vdW": 5.32, "BEEF-vdW": 5.37}, "tilt_of_each_tail_degrees": [43, 43], "thickness_Å": 10.2, "gauche_bonds_within_the_cell's_tails": 0, "each_molecule's_bonds_to_the_face_Å": ["O–Si 1.82", "O–Si 1.82, O–Si 1.83, O–Si 1.85"], "packings_relaxed_with_the_potential": 240, "DFT's_other_packings_above_it_eV_per_molecule": [0.03, 0.21], "doubts": ["Some of these results are doubtful; see the notes after them."], "notes_on_the_results": {"doubts": ["Another packing fell 0.28 eV a molecule lower in rev-vdW-DF2, as an acidic H went to a metal atom, or came free, so this layer may not last.", "A proton has passed between the cell's heads, which hold 0 and 2 acidic H, so the equation gives only their average form.", "One of the face's Co has moved by 1.0 Å under the layer, and the values include that change of the face."]}}, {"molecules_per_nm²": 3.28, "area_per_molecule_Å²": 30.5, "molecules_in_the_cell": 2, "k_points": "5×7", "energy_of_the_equation_per_molecule_eV": {"rev-vdW-DF2": -2.52, "r²SCAN+rVV10": -2.88, "optB88-vdW": -2.7, "BEEF-vdW": -2.12}, "energy_per_area_in_rev-vdW-DF2_eV_per_nm²": -8.3, "change_of_work_function_eV": {"rev-vdW-DF2": -2.32, "r²SCAN+rVV10": -2.5, "optB88-vdW": -2.32, "BEEF-vdW": -2.3}, "work_function_of_the_clean_slab_eV": {"rev-vdW-DF2": 5.32, "r²SCAN+rVV10": 5.34, "optB88-vdW": 5.32, "BEEF-vdW": 5.37}, "tilt_of_each_tail_degrees": [54, 51], "thickness_Å": 8.9, "gauche_bonds_within_the_cell's_tails": 0, "each_molecule's_bonds_to_the_face_Å": ["O–Si 1.79, O–Si 1.81", "O–Si 1.85, O–Si 1.87"], "packings_relaxed_with_the_potential": 236, "DFT's_other_packings_above_it_eV_per_molecule": [0.11, 0.11], "notes_on_the_results": {"doubts": ["One of the face's Co has moved by 0.9 Å under the layer, and the values include that change of the face."]}}], "between_the_densities": {"molecules_per_nm²_with_the_lowest_energy_per_molecule": {"rev-vdW-DF2": 4.1, "r²SCAN+rVV10": 4.1, "optB88-vdW": 4.1, "BEEF-vdW": 3.28}, "one_density_is_within_0.05_eV_of_the_lowest_in_every_method": true, "energy_of_each_added_molecule_eV": {"from 3.28 to 4.10 per nm²": {"rev-vdW-DF2": -2.8, "r²SCAN+rVV10": -2.9, "optB88-vdW": -3.2, "BEEF-vdW": -2.1}}, "note": "An added molecule's energy is a small difference between two layers, which magnifies their errors several times."}, "structure_of_one_layer": {"molecules_per_nm²": 4.1, "cell_Å": [[-7.506, 0.0, 0.0], [0.0, -6.5, 0.0], [0.0, 0.0, 42.0]], "atoms_Å": ["Si -1.88 -3.25 1.00 held", "Co -1.88 -1.08 1.77 held", "Si -3.75 -2.17 2.53 held", "Si -5.62 -1.09 4.02", "Co -7.55 -2.18 4.90", "Si -7.53 0.01 5.43", "Si -3.12 -1.76 7.28", "Co -4.98 -2.86 7.42", "Si -5.07 -0.78 8.58", "Si -5.63 -3.25 1.00 held", "Co -5.63 -1.08 1.77 held", "Si 0.00 -2.17 2.53 held", "Si -1.92 -1.08 4.04", "Co -3.79 -2.13 4.97", "Si -3.64 0.05 5.64", "Si -6.91 -1.80 7.15", "Co -1.26 -2.90 7.68", "Si -1.17 -0.71 8.57", "Si 0.00 0.00 1.00 held", "Co 0.00 -4.33 1.77 held", "Si -1.88 -5.42 2.53 held", "Si -3.75 -4.33 4.04", "Co -5.60 -5.48 4.97", "Si -5.65 -3.28 5.38", "Si -1.36 -5.12 7.14", "Co -3.15 0.37 8.02", "Si -3.18 -3.90 8.62", "Si -3.75 0.00 1.00 held", "Co -3.75 -4.33 1.77 held", "Si -5.63 -5.42 2.53 held", "Si -7.48 -4.34 4.03", "Co -1.87 -5.39 4.82", "Si -1.90 -3.25 5.51", "Si -4.96 -5.06 7.22", "Co -6.86 0.38 7.55", "Si -6.84 -3.96 8.37", "O -3.02 0.20 11.26", "P -1.47 0.16 11.43", "O -0.80 -0.72 10.36", "O -0.90 1.63 11.50", "C -1.11 -0.51 13.06", "C -1.82 -1.81 13.44", "C -1.35 -2.28 14.82", "C -2.09 -3.51 15.34", "C -1.57 -3.96 16.71", "C -2.27 -5.19 17.27", "C -1.75 -5.61 18.65", "C -2.45 -6.84 19.20", "H -0.13 1.95 10.93", "H -1.36 0.29 13.78", "H -0.01 -0.62 13.08", "H -1.63 -2.59 12.68", "H -2.91 -1.64 13.45", "H -1.48 -1.45 15.55", "H -0.27 -2.49 14.79", "H -1.99 -4.34 14.61", "H -3.17 -3.29 15.41", "H -0.48 -4.17 16.63", "H -1.67 -3.12 17.43", "H -3.36 -4.99 17.34", "H -2.16 -6.04 16.56", "H -1.86 -4.76 19.35", "H -0.66 -5.80 18.57", "H -2.05 -7.14 20.18", "H -2.34 -7.70 18.52", "H -3.53 -6.66 19.33", "O -6.41 -3.80 10.14", "P -5.21 -2.90 10.66", "O -3.81 -3.49 10.30", "O -5.37 -1.41 10.26", "C -5.41 -3.04 12.44", "C -5.08 -4.46 12.94", "C -5.67 -4.76 14.32", "C -5.25 -6.13 14.85", "C -5.89 -6.48 16.20", "C -5.44 -7.82 16.77", "C -6.06 -8.14 18.12", "C -5.58 -9.47 18.70", "H -3.28 0.29 10.23", "H -6.47 -2.79 12.64", "H -4.80 -2.28 12.94", "H -3.99 -4.58 12.96", "H -5.45 -5.21 12.22", "H -6.77 -4.70 14.27", "H -5.35 -3.98 15.05", "H -4.15 -6.17 14.94", "H -5.52 -6.91 14.11", "H -5.64 -5.68 16.93", "H -6.99 -6.47 16.10", "H -5.70 -8.62 16.05", "H -4.34 -7.83 16.85", "H -7.17 -8.16 18.02", "H -5.83 -7.33 18.83", "H -6.05 -9.69 19.68", "H -4.49 -9.48 18.84", "H -5.84 -10.31 18.02"]}, "run_times": ["rev-vdW-DF2 relaxation of a molecule in VASP, with the learned potential PET-MAD-S choosing the steps, 4 runs (31 atoms): 406 to 775 s each on 32 vCPUs (AMD EPYC).", "single points of a molecule in VASP, in rev-vdW-DF2, optB88-vdW, BEEF-vdW (31 atoms): 419 s on 32 vCPUs (AMD EPYC).", "single points of a molecule in VASP, in r²SCAN+rVV10 (31 atoms): 472 s on 32 vCPUs (AMD EPYC).", "rev-vdW-DF2 relaxation of a molecule in VASP, with the learned potential PET-MAD-S choosing the steps (2 atoms): 160 s on 8 vCPUs (AMD EPYC).", "single points of a molecule in VASP, in rev-vdW-DF2, optB88-vdW, BEEF-vdW (2 atoms): 206 s on 8 vCPUs (AMD EPYC).", "single points of a molecule in VASP, in r²SCAN+rVV10 (2 atoms): 183 s on 8 vCPUs (AMD EPYC).", "search over packings with the learned potential PET-MAD-S and D3, 13 runs (60 to 105 atoms): 342 to 873 s each on 32 vCPUs (AMD EPYC, Intel Xeon).", "rev-vdW-DF2 relaxation in VASP, with the learned potential PET-MAD-S choosing the steps, 7 runs (96 to 105 atoms): 2,183 to 6,370 s each on 32 vCPUs (AMD EPYC).", "rev-vdW-DF2 relaxation in VASP, with the learned potential PET-MAD-S choosing the steps, 4 runs (36 to 45 atoms): 1,654 to 6,995 s each on 16 vCPUs (AMD EPYC, Intel Xeon).", "single points in VASP, in rev-vdW-DF2, optB88-vdW, BEEF-vdW, 2 runs (96 to 105 atoms): 2,210 to 3,316 s each on 32 vCPUs (AMD EPYC, Intel Xeon).", "single points in VASP, in r²SCAN+rVV10, 4 runs (36 to 105 atoms): 4,918 to 10,261 s each on 32 vCPUs (AMD EPYC).", "single points in VASP, in rev-vdW-DF2, with spin, 2 runs (96 to 105 atoms): 1,081 to 1,500 s each on 32 vCPUs (AMD EPYC).", "single points in VASP, in rev-vdW-DF2, optB88-vdW, BEEF-vdW, 2 runs (36 to 45 atoms): 4,316 to 5,196 s each on 16 vCPUs (AMD EPYC)."]}